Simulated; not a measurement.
{"formula": "La2RuIr3Si4", "space_group": "P-4m2", "property": "orbital make-up of the electronic states", "method": {"name": "r²SCAN, with Löwdin's projections of the states", "program": "our DFT code", "known_error": "In our tests on 61 crystals, our DFT code and VASP agreed within 0.05 eV on a centre and 1 point on a share nine times in ten, but another choice of orbitals often changes a share by 10 to 60% of itself, and typically moves a centre by 0.1 eV, or by 0.3 for an early metal's d and 0.7 for a metal's p."}, "notes": ["Our DFT code projects the states on free atoms' orbitals, made orthogonal by Löwdin's method, and our own script averages over energy, so counts and shares are approximate.", "A shell's centre is the mean energy of the middle 80% of its filled states, over all its element's atoms, and its marks are the means around their 10% and 90% points. Its count includes its share of the bonds, so a formally empty shell has one too.", "Energies are from the Fermi level, and states are counted down to −12 eV, or −17 for La 5d and Si 3p. A shell may have gaps between its marks, so its centre is a mean and needn't be a level. Weight in a distant band can pull a mark far out, and the centre too.", "Densities of states are of both spins, and are converged to about 5%, except beside narrow peaks and in dips. Those at the Fermi level are averaged over about 0.1 eV, so beside a steep edge they take in its tail.", "The rest of the states lies in shells that aren't named, such as most elements' outer s, or in no orbital, as between the atoms. Most metals' empty p shells aren't projected on, so their neighbours' counts and shares take in part of that weight.", "The d shell of La is wide enough to take in part of the neighbours' states, so its weight in the filled states and at the Fermi level can be too high.", "The f shell of La is empty in the free atom, so its count is mixed in from other states, and its weight in the filled states and at the Fermi level depends much on the projection.", "These states are calculated without spin–orbit coupling, which would split Ir 5d."], "structure": {"cell": {"a": 4.155, "c": 10.242}, "sites": [["La", "2g", 0, 0.5, 0.2473], ["Ru", "1a", 0, 0, 0], ["Ir", "1b", 0.5, 0.5, 0], ["Ir", "1c", 0.5, 0.5, 0.5], ["Ir", "1d", 0, 0, 0.5], ["Si", "2g", 0, 0.5, 0.6211], ["Si", "2g", 0, 0.5, 0.8852]], "relaxed_in": "r²SCAN", "starting_structure": "a guess, made by putting other elements into another crystal's structure, and relaxing or resizing it with learned potentials"}, "values": {"filled_shells": {"La 5d": {"electrons_per_atom": 2.2, "centre_eV": -3.08, "lower_mark_eV": -8.3, "upper_mark_eV": -0.4}, "La 4f": {"electrons_per_atom": 0.2, "centre_eV": -2.33, "lower_mark_eV": -5.8, "upper_mark_eV": -0.3}, "Ru 4d": {"electrons_per_atom": 7.5, "centre_eV": -2.67, "lower_mark_eV": -5.5, "upper_mark_eV": -1.0}, "Ir 5d": {"electrons_per_atom": 8.0, "centre_eV": -3.66, "lower_mark_eV": -6.1, "upper_mark_eV": -1.7}, "Si 3p": {"electrons_per_atom": 2.7, "centre_eV": -4.08, "lower_mark_eV": -7.0, "upper_mark_eV": -1.3}}, "states_at_the_fermi_level_per_eV_per_atom": 0.29, "mean_states_per_eV_per_atom_in_ranges_from_the_fermi_level": {"−1.5 to 0 eV": 0.46, "−0.3 to 0 eV": 0.41, "0 to 0.3 eV": 0.28, "0 to 1.5 eV": 0.47}, "shares_at_the_fermi_level_percent": {"La 5d": 29, "Si 3p": 20, "Ir 5d": 19, "Ru 4d": 13, "La 4f": 4, "the rest": 15}, "states_at_the_fermi_level_per_eV_per_atom_of_its_element": {"La 5d": 0.43, "La 4f": 0.063, "Ru 4d": 0.38, "Ir 5d": 0.18, "Si 3p": 0.14}}, "ground_state": {"method": "r²SCAN", "program": "our DFT code", "energy_above_hull_meV_per_atom": 0, "magnetic_order": "none"}, "notes_on_the_results": {"notes": ["Within 1.5 eV of the Fermi level the density of states, per eV and atom and averaged over about 0.1 eV, is highest (0.74) at +0.95 eV. Within 1.5 eV of the Fermi level it is lowest (0.26) at +0.10 eV."]}, "run_times": {"this_property": ["Our DFT code, r²SCAN single point with density of states (10 atoms, 324 k-points, 1,792-point k-mesh for the density of states): 22 s on 16 vCPUs (AMD EPYC)."]}}